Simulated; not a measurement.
{"series": "Selective deposition: MoCl₅ [molybdenum pentachloride] on a layer of pyrrole on each surface", "what_changes": "the surface", "about": "These values are gathered from the members' own records, and the series may have further members that aren't given here. A pair of members is compared in the methods that have both. The methods disagree on it if two put it in opposite orders, each by more than any stated margin, and it's otherwise too close to tell if one is within that margin. Signs are counted likewise. A percentage is null where the mean size is within the margin. Agreement between methods doesn't show that they're right.", "quantities": [{"quantity": "the whole precursor's adsorption energy on the full layer, in eV", "methods_and_checks": ["Plane-wave PAW DFT on slabs in the DFT code. Learned potentials proposed the structures, r²SCAN+rVV10 converged them, and any other method is a single point on those. Energies have no zero-point terms. Each member has the fastest of its searched reactions, by transition-state theory at 250 °C and 10 Pa, so the sort can change along the series. A product can fall back until its by-product leaves, or until a further step uses it up, which is assumed to take a second. An H atom that splits off an arriving molecule on a metal is assumed not to return. The layer is one packing in a small periodic cell, on an ideal slab, and a missing molecule repeats in every cell. A real layer has a range of gaps, and boundaries and dirt, and can spread aside to make room. A co-reactant can also change it, as by hydrolysing a silane's remaining ligands. So these numbers don't say whether a real film grows. No barrier in a layer has been checked against a measurement. Forty cases on layers were searched again, from another seed and with twice the effort. In r²SCAN+rVV10, 76 bound states moved by 0.06 eV on average (5% of the binding), and three were lower by 0.2 to 0.9 eV. 126 reactions' tops moved by 0.15 eV (13% of their mean distance from the gas's level): 12 were lower by 0.2 to 1.3 eV, and 14 higher by 0.2 to 1.0. So the fastest rate at 250 °C moved over a hundredfold on 17 of 75 faces. Both searches share their potentials and their rules for sites, and can miss the same path. These are calculated steps on ideal slabs, and no forecast of whether or where a film grows, even where the methods agree. A rule that we built on such steps called 22 of 50 published cases of selective deposition rightly (44%), where always saying “no selectivity” gets 25."], "members": [{"member": "bare Mo(110)", "note": "It's held by a transfer of charge, with no bond, and so this depends on its coverage.", "r²SCAN+rVV10": -2.31, "rev-vdW-DF2": -1.85, "optB88-vdW": -2.09}]}, {"quantity": "the energy of the fastest reaction's top on the full layer, from the reactants, in eV", "methods_and_checks": ["Plane-wave PAW DFT on slabs in the DFT code. Learned potentials proposed the structures, r²SCAN+rVV10 converged them, and any other method is a single point on those. Energies have no zero-point terms. Each member has the fastest of its searched reactions, by transition-state theory at 250 °C and 10 Pa, so the sort can change along the series. A product can fall back until its by-product leaves, or until a further step uses it up, which is assumed to take a second. An H atom that splits off an arriving molecule on a metal is assumed not to return. The layer is one packing in a small periodic cell, on an ideal slab, and a missing molecule repeats in every cell. A real layer has a range of gaps, and boundaries and dirt, and can spread aside to make room. A co-reactant can also change it, as by hydrolysing a silane's remaining ligands. So these numbers don't say whether a real film grows. No barrier in a layer has been checked against a measurement. Forty cases on layers were searched again, from another seed and with twice the effort. In r²SCAN+rVV10, 76 bound states moved by 0.06 eV on average (5% of the binding), and three were lower by 0.2 to 0.9 eV. 126 reactions' tops moved by 0.15 eV (13% of their mean distance from the gas's level): 12 were lower by 0.2 to 1.3 eV, and 14 higher by 0.2 to 1.0. So the fastest rate at 250 °C moved over a hundredfold on 17 of 75 faces. Both searches share their potentials and their rules for sites, and can miss the same path. These are calculated steps on ideal slabs, and no forecast of whether or where a film grows, even where the methods agree. A rule that we built on such steps called 22 of 50 published cases of selective deposition rightly (44%), where always saying “no selectivity” gets 25."], "members": [{"member": "bare Mo(110)", "note": "MoCl₅ → MoCl₄* + Cl*. Its top is a constrained structure, and no saddle. Somewhere on its path inhibitors have moved across the face, with no barrier calculated for that.", "r²SCAN+rVV10": -0.88, "rev-vdW-DF2": -0.4, "optB88-vdW": -0.42}]}, {"quantity": "the whole precursor's adsorption energy on the layer with one molecule missing, in eV", "methods_and_checks": ["Plane-wave PAW DFT on slabs in the DFT code. Learned potentials proposed the structures, r²SCAN+rVV10 converged them, and any other method is a single point on those. Energies have no zero-point terms. Each member has the fastest of its searched reactions, by transition-state theory at 250 °C and 10 Pa, so the sort can change along the series. A product can fall back until its by-product leaves, or until a further step uses it up, which is assumed to take a second. An H atom that splits off an arriving molecule on a metal is assumed not to return. The layer is one packing in a small periodic cell, on an ideal slab, and a missing molecule repeats in every cell. A real layer has a range of gaps, and boundaries and dirt, and can spread aside to make room. A co-reactant can also change it, as by hydrolysing a silane's remaining ligands. So these numbers don't say whether a real film grows. No barrier in a layer has been checked against a measurement. Forty cases on layers were searched again, from another seed and with twice the effort. In r²SCAN+rVV10, 76 bound states moved by 0.06 eV on average (5% of the binding), and three were lower by 0.2 to 0.9 eV. 126 reactions' tops moved by 0.15 eV (13% of their mean distance from the gas's level): 12 were lower by 0.2 to 1.3 eV, and 14 higher by 0.2 to 1.0. So the fastest rate at 250 °C moved over a hundredfold on 17 of 75 faces. Both searches share their potentials and their rules for sites, and can miss the same path. These are calculated steps on ideal slabs, and no forecast of whether or where a film grows, even where the methods agree. A rule that we built on such steps called 22 of 50 published cases of selective deposition rightly (44%), where always saying “no selectivity” gets 25."], "members": [{"member": "bare Mo(110)", "r²SCAN+rVV10": -3.67, "rev-vdW-DF2": -2.95, "optB88-vdW": -3.08}]}, {"quantity": "the energy of the fastest reaction's top on the layer with one molecule missing, from the reactants, in eV", "methods_and_checks": ["Plane-wave PAW DFT on slabs in the DFT code. Learned potentials proposed the structures, r²SCAN+rVV10 converged them, and any other method is a single point on those. Energies have no zero-point terms. Each member has the fastest of its searched reactions, by transition-state theory at 250 °C and 10 Pa, so the sort can change along the series. A product can fall back until its by-product leaves, or until a further step uses it up, which is assumed to take a second. An H atom that splits off an arriving molecule on a metal is assumed not to return. The layer is one packing in a small periodic cell, on an ideal slab, and a missing molecule repeats in every cell. A real layer has a range of gaps, and boundaries and dirt, and can spread aside to make room. A co-reactant can also change it, as by hydrolysing a silane's remaining ligands. So these numbers don't say whether a real film grows. No barrier in a layer has been checked against a measurement. Forty cases on layers were searched again, from another seed and with twice the effort. In r²SCAN+rVV10, 76 bound states moved by 0.06 eV on average (5% of the binding), and three were lower by 0.2 to 0.9 eV. 126 reactions' tops moved by 0.15 eV (13% of their mean distance from the gas's level): 12 were lower by 0.2 to 1.3 eV, and 14 higher by 0.2 to 1.0. So the fastest rate at 250 °C moved over a hundredfold on 17 of 75 faces. Both searches share their potentials and their rules for sites, and can miss the same path. These are calculated steps on ideal slabs, and no forecast of whether or where a film grows, even where the methods agree. A rule that we built on such steps called 22 of 50 published cases of selective deposition rightly (44%), where always saying “no selectivity” gets 25."], "members": [{"member": "bare Mo(110)", "note": "MoCl₅ → MoCl₄* + Cl*. It's taken to have no barrier, which DFT didn't test. Somewhere on its path inhibitors have moved across the face, with no barrier calculated for that. Somewhere on its path other bonds changed too, or an inhibitor was pushed up."}]}]}